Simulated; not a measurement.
{"series": "Pairs of Si on a site of Hf with a defect on a site of O in monoclinic HfO2, at the charge 0", "what_changes": "the partner", "about": "These values are gathered from the members' own records, and the series may have further members that aren't given here. A pair of members is compared in the methods that have both. The methods disagree on it if two put it in opposite orders, each by more than any stated margin, and it's otherwise too close to tell if one is within that margin. Signs are counted likewise. A percentage is null where the mean size is within the margin. Agreement between methods doesn't show that they're right.", "quantities": [{"quantity": "the relaxation volume, in Å³", "methods_and_checks": ["Plane-wave PAW DFT, from supercells' stresses, with each method on its own lattice. Against measurements, and as a share of their mean size, HSE06 missed the volumes of 12 dopants in Si, Ge, GaAs and diamond by 20% on average, the pressure shifts of 16 levels in Si, Ge, GaAs and InP by 19%, and the traceless dipoles of 6 defects in Si and diamond by 26%, with every clear sign right. Most of those levels' shifts are largely the band's own. No other host was checked, and so no oxide or nitride."], "members": [{"member": "F on a site of O", "HSE06": 1.6, "DD-r²SCAN": 2.2, "r²SCAN": 1.9}, {"member": "S on a site of O", "HSE06": 8.3, "DD-r²SCAN": 9.6, "r²SCAN": 9.7}, {"member": "a vacancy of O", "HSE06": 2.2, "DD-r²SCAN": 2.8, "r²SCAN": 2.5}], "agreement": {"margin": 0.7, "all methods": {"on_each_member's_sign": {"agree": 3, "disagree": 0}, "on_each_pair's_order": {"agree": 2, "disagree": 0, "too_close_to_tell": 1}}, "DD-r²SCAN against HSE06": {"on_each_member's_sign": {"agree": 3, "disagree": 0}, "on_each_pair's_order": {"agree": 2, "disagree": 0, "too_close_to_tell": 1}, "mean_difference": 0.833, "mean_absolute_difference_as_percent_of_the_mean_size": 20.7, "mean_absolute_difference_in_changes_between_members_as_percent_of_their_mean_size": 10.4}, "r²SCAN against HSE06": {"on_each_member's_sign": {"agree": 3, "disagree": 0}, "on_each_pair's_order": {"agree": 2, "disagree": 0, "too_close_to_tell": 1}, "mean_difference": 0.667, "mean_absolute_difference_as_percent_of_the_mean_size": 16.5, "mean_absolute_difference_in_changes_between_members_as_percent_of_their_mean_size": 16.4}}}]}